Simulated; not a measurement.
{"property": "nucleation of a metal on a surface: a small cluster, flat against heaped", "metal": "Ni", "atoms": 6, "substrate": "bare Si(100), with buckled dimers (p(2×2))", "series": ["Ni clusters on bare Si(100), with buckled dimers (p(2×2)), by the number of atoms", "Clusters of 6 atoms on bare Si(100), with buckled dimers (p(2×2)), by the metal", "Clusters of 6 Ni atoms, by the substrate"], "slab": "The slab was cut from the bulk crystal, with 7 atomic layers and an H-capped back. The lowest 2 layers and their H are held. Its cell has 72 atoms. The p(2×2) buckling stands in for the real face's closely related c(4×2).", "method": "Plane-wave PAW DFT in our DFT code, with a dipole correction, a 2×2 k-mesh shifted off Γ and 0.03 eV of Gaussian smearing, from which the energies are extrapolated to none. r²SCAN+rVV10 (cutoff 510 eV) chose the structures. PBEsol (510 eV) and rev-vdW-DF2 (510 eV) relaxed those again wherever they give a value, with no wider search. All are on r²SCAN+rVV10's lattice. HSE06+D3(BJ) (510 eV) gives single points on r²SCAN+rVV10's structures. In our DFT code each final energy had a search for lower electronic states with collinear spins, which doesn't try every magnetic order. There is no spin–orbit, zero-point or thermal term, and no vibrations were calculated. The free atom is in each method's lowest state, which needn't be the real atom's.", "search": "The learned potentials PET-MAD-S v1.6.0 and PET-OMat-S v1.0.0 (with D3) and a third one relaxed 638 random, grown and altered starts, some of them as deep as the lone adatom, and any that split or came within 4.3 Å of its periodic image was dropped. r²SCAN+rVV10 at 450 eV on a 1×1 k-mesh shifted off Γ began to relax 61 of their low structures, and went on with 30, of which 15 had the full settings. A potential also chose some of the relaxations' steps, but every structure here ends on DFT's own forces (at most 0.06 eV/Å, or 0.08 in the other relaxed methods). HSE06+D3(BJ)'s values for the heaped cluster of 6 are from another structure, which another search had chosen, and which is 0.12 eV lower in that method. The lone adatom was relaxed from a structure that another search had found.", "definitions": "A cluster is heaped if an atom sits on top of others, or stands over 1.2 Å above one and clearly further from the slab, so an upright one counts. Any other is called flat, and can be tilted, puckered or even three-dimensional. Either may be a saddle. One under which a bond of the slab has parted counts apart, as reacted. Reactions, alloying and defects weren't searched for. But for their difference, the energies are of the lower of flat and heaped, and a positive binding is a gain.", "known_errors": "This method missed our own marks against measurements. In r²SCAN+rVV10, dimers' binding on metals had a median error of 47% (0.09 eV; always guessing the measured median gives 34%), too strong in 6 of 14, with the right sign in 10 of 11 changes over 0.1 eV. Lone atoms' binding, nearly all on metals, had a median error of 26% (0.53 eV; always guessing the measured median gives 15%), too strong in 21 of 26, with the right sign in 48 of 62 changes over 0.1 eV. Whether the flat cluster of six is the lower gave the observed wetting in 50 of 59 pairs, and wrongly said 'wets' in 9 and 'does not wet' in 0, while guessing that metals alone are wetted gets 50. No nitride, silica or passivated face was among these. A search of twice the effort from another seed, on 25 random pairs of this sort, ended over 0.1 eV lower for 8 of 129 structures and as much higher for 1 (by at most 1.2 eV, or 11% of that one's binding against free atoms). It found 6 forms that the first hadn't, and missed 3. With a denser mesh (and a metal one layer thicker) or a wider sheet, the binding per atom of 12 clusters of four against free atoms moved by at most 0.09 eV (2%). Heaped less flat moved by at most 0.11 eV (10% of its mean size), but for one case whose new search missed the lowest heap, by 2.0 eV.", "doubts": ["Some of these results are doubtful; see the notes after them."], "note": "Its flat form's atoms differ in height by 1.8 Å, so that form isn't a level layer.", "changes_of_form": ["In PBEsol the heaped cluster reacted with the surface.", "In rev-vdW-DF2 the heaped cluster reacted with the surface.", "Of the heaped structures that r²SCAN+rVV10 followed, 13 reacted with the surface, 4 became flat and 3 fell apart. So the one that is given may be barely stable, or a saddle."], "structures_in_r²SCAN+rVV10": {"surface_cell_ang": [[10.87, 0.0], [0.0, 10.87]], "flat": {"shape": "planar", "raised_atoms": 0, "distances_between_neighbours_ang": [2.46, 2.56, 2.58, 2.62, 2.63, 2.91], "each_atom's_nearest_in_the_slab_ang": ["Si 2.24, Si 2.26, Si 2.29, Si 2.29, Si 2.33, Si 2.40", "Si 2.33, Si 2.36, Si 2.37, Si 2.41, Si 2.41, Si 2.60", "Si 2.25, Si 2.28, Si 2.30, Si 2.33, Si 2.45", "Si 2.30, Si 2.30, Si 2.32, Si 2.32, Si 2.33, Si 2.40", "Si 2.30, Si 2.32, Si 2.36, Si 2.39, Si 2.48, Si 2.61", "Si 2.28, Si 2.31, Si 2.32, Si 2.47, Si 2.51, Si 2.52"], "heights_over_the_clean_slab's_highest_atom_but_H_ang": [-2.16, -2.95, -1.91, -2.15, -3.72, -3.11], "largest_move_of_a_slab_atom_but_H_ang": 1.01, "bader_charge_e": -2.11, "atoms'_Hirshfeld_moments_muB": [0.0, 0.0, 0.0, 0.0, 0.0, 0.0], "moment_of_the_cell_muB": 0.0, "highest_filled_and_lowest_empty_level_on_the_mesh_from_the_vacuum_eV": [-5.09, -4.64], "binding_within_the_cluster_lifted_off_and_frozen_eV": 8.09, "binding_of_that_frozen_cluster_to_the_slab_eV": 20.73, "distance_to_its_periodic_image_ang": 5.5, "atoms_from_its_middle_ang": ["Ni 3.42 -3.95 0.51", "Ni 2.09 -1.83 -0.28", "Ni -0.27 -0.49 0.76", "Ni -1.97 1.41 0.52", "Ni -0.08 1.34 -1.05", "Ni -3.20 3.53 -0.44"], "nearest_slab_atoms_ang": ["Si 4.44 -2.06 -0.11", "Si -1.29 -2.35 -0.01", "Si 3.02 -3.56 -1.69", "Si 0.16 -0.98 -1.43", "Si -2.42 1.79 -1.70", "Si 5.49 -3.77 1.47", "Si 1.47 -4.79 -0.34", "Si 1.71 0.47 0.11", "Si -3.28 2.56 2.01", "Si -2.46 4.67 1.43", "Si -3.98 0.60 -0.31", "Si -0.91 3.38 -0.13", "Si -1.04 0.44 -2.97", "Si 0.11 1.67 1.53", "Si 2.13 -2.86 2.10", "Si 3.05 -0.78 1.56", "Si 3.66 -4.63 2.79", "Si -1.77 0.80 2.83", "Si -2.66 -0.80 1.19", "Si 2.75 -6.19 1.18", "Si -5.26 4.52 -1.38", "Si -3.90 5.90 0.01", "Si -3.84 3.27 -2.87", "Si 1.60 -2.18 -2.88", "Si 2.88 1.86 -1.45", "Si 1.59 3.22 -2.90", "Si 0.09 -3.74 1.31", "Si -5.34 1.74 1.26", "Si 0.23 1.88 -4.26", "Si 0.23 4.66 -1.68"]}, "heaped": {"shape": "three-dimensional", "raised_atoms": 2, "distances_between_neighbours_ang": [2.35, 2.43, 2.46, 2.51, 2.64, 2.73, 2.98], "each_atom's_nearest_in_the_slab_ang": ["Si 2.29, Si 2.30, Si 2.31, Si 2.34, Si 2.34, Si 2.41", "Si 2.16, Si 2.21, Si 2.27", "Si 2.33, Si 2.33", "Si 2.30, Si 2.31, Si 2.33, Si 2.39, Si 2.39, Si 2.42", "Si 2.18, Si 2.29, Si 2.36, Si 2.37, Si 2.40, Si 2.40", "Si 2.21, Si 2.24, Si 2.26"], "heights_over_the_clean_slab's_highest_atom_but_H_ang": [-1.93, 0.43, 0.42, -1.89, -0.03, 0.2], "largest_move_of_a_slab_atom_but_H_ang": 0.85, "atoms'_Hirshfeld_moments_muB": [0.0, 0.3, 0.4, 0.0, 0.0, 0.2], "moment_of_the_cell_muB": 2.0, "highest_filled_and_lowest_empty_level_on_the_mesh_from_the_vacuum_eV": [-4.87, -4.64], "binding_within_the_cluster_lifted_off_and_frozen_eV": 9.42, "binding_of_that_frozen_cluster_to_the_slab_eV": 17.24, "distance_to_its_periodic_image_ang": 7.0, "atoms_from_its_middle_ang": ["Ni 1.19 1.08 -1.46", "Ni 1.26 -1.80 0.90", "Ni 1.83 0.48 0.88", "Ni -1.55 -1.53 -1.42", "Ni -2.22 1.89 0.43", "Ni -0.51 -0.11 0.67"], "nearest_slab_atoms_ang": ["Si 1.83 -2.27 -1.14", "Si -1.59 3.97 0.32", "Si -2.68 -0.42 0.37", "Si 0.77 -3.91 0.41", "Si -1.08 0.72 -1.32", "Si 0.15 2.04 0.49", "Si 3.39 -1.19 0.41", "Si -4.36 1.24 -0.08", "Si 3.16 2.00 -2.21", "Si 0.45 -0.89 -2.41", "Si -2.42 -3.56 -2.12", "Si 1.72 0.68 -3.71", "Si 1.53 3.35 -1.00", "Si -1.10 -2.12 -3.69", "Si -3.52 3.23 -1.07", "Si -3.88 -2.02 -0.93", "Si -2.40 2.02 -2.69", "Si 4.44 0.51 -0.90"]}, "reacted": {"shape": "three-dimensional", "distances_between_neighbours_ang": [2.47, 2.52, 2.54, 2.56, 2.64, 2.72], "each_atom's_nearest_in_the_slab_ang": ["Si 2.36, Si 2.36, Si 2.41, Si 2.41, Si 2.44, Si 2.45", "Si 2.21, Si 2.22, Si 2.41, Si 2.42, Si 2.49", "Si 2.18, Si 2.23, Si 2.26, Si 2.31, Si 2.37", "Si 2.25, Si 2.26, Si 2.39, Si 2.40, Si 2.41, Si 2.42", "Si 2.25, Si 2.29, Si 2.31, Si 2.31, Si 2.31", "Si 2.21, Si 2.31, Si 2.32, Si 2.32, Si 2.36"], "heights_over_the_clean_slab's_highest_atom_but_H_ang": [-1.85, -1.84, -1.99, -2.0, -2.12, -3.71], "slab_bonds_parted": {"Si–Si": 6}, "largest_move_of_a_slab_atom_but_H_ang": 1.96, "atoms'_Hirshfeld_moments_muB": [0.0, 0.0, 0.0, 0.0, 0.0, 0.0], "moment_of_the_cell_muB": 0.0, "highest_filled_and_lowest_empty_level_on_the_mesh_from_the_vacuum_eV": [-4.89, -4.76], "distance_to_its_periodic_image_ang": 5.7, "atoms_from_its_middle_ang": ["Ni -1.30 2.08 0.40", "Ni 0.57 0.11 0.41", "Ni 1.57 -2.33 0.26", "Ni 3.94 -3.24 0.25", "Ni -3.71 2.90 0.14", "Ni -1.07 0.47 -1.46"], "nearest_slab_atoms_ang": ["Si -0.15 -1.57 -0.83", "Si -0.36 1.38 -3.35", "Si -1.06 0.22 1.91", "Si 2.13 -4.36 -0.47", "Si -3.11 0.81 -0.43", "Si 3.69 -2.79 -1.95", "Si 0.51 -3.92 1.48", "Si -5.59 4.08 -0.46", "Si -4.82 1.36 1.44", "Si -4.75 3.72 2.04", "Si 0.80 -1.52 2.28", "Si -2.34 3.82 1.76", "Si 1.18 0.13 -1.92", "Si -1.81 2.68 -1.83", "Si 3.14 -1.65 1.89", "Si 4.26 -5.38 1.28", "Si 4.85 -3.34 2.47", "Si 5.07 -1.32 -0.68", "Si -0.67 2.42 2.71", "Si 2.44 1.47 -0.33", "Si 0.94 2.94 0.93", "Si -0.38 4.13 -0.68", "Si 6.44 -2.50 0.88", "Si -1.69 -0.03 -4.67", "Si -4.36 5.49 -1.86", "Si -3.04 -1.41 -3.38", "Si -1.76 -2.77 -1.97"]}}, "states_in_HSE06+D3(BJ)": {"flat": {"moment_of_the_cell_muB": 0.0, "highest_filled_and_lowest_empty_level_on_the_mesh_from_the_vacuum_eV": [-5.21, -4.49]}, "heaped": {"moment_of_the_cell_muB": -2.0, "highest_filled_and_lowest_empty_level_on_the_mesh_from_the_vacuum_eV": [-4.87, -4.45]}, "clean slab": {"band_edges_from_the_vacuum_on_a_2x2_mesh_through_Gamma_eV": [-5.52, -4.79]}}, "lone_adatom": {"binding_against_the_free_atom_eV": {"r²SCAN+rVV10": 5.35, "PBEsol": 6.2, "rev-vdW-DF2": 5.32, "HSE06+D3(BJ)": 4.15}, "in_r²SCAN+rVV10": {"each_atom's_nearest_in_the_slab_ang": ["Si 2.29, Si 2.29, Si 2.30, Si 2.32, Si 2.32, Si 2.33"], "heights_over_the_clean_slab's_highest_atom_but_H_ang": [-2.19], "largest_move_of_a_slab_atom_but_H_ang": 0.97, "atoms'_Hirshfeld_moments_muB": [0.0], "moment_of_the_cell_muB": 0.0, "highest_filled_and_lowest_empty_level_on_the_mesh_from_the_vacuum_eV": [-5.28, -4.73]}}, "free_atom's_unpaired_electrons": {"r²SCAN+rVV10": 2.0, "PBEsol": 2.0, "rev-vdW-DF2": 2.0, "HSE06+D3(BJ)": 2.0, "r²SCAN+rVV10 in VASP": 2.0}, "bulk_metal_cohesive_energy_eV": {"r²SCAN+rVV10": 4.85, "PBEsol": 5.46, "rev-vdW-DF2": 4.88}, "clean_slab_in_r²SCAN+rVV10": {"band_edges_from_the_vacuum_on_a_2x2_mesh_through_Gamma_eV": [-5.36, -4.98]}, "other_runs": "Those of the lone adatom, the clean slab and the other references are in this pair's record of two atoms, and each smaller cluster's in its own.", "notes_on_the_results": {"doubts": ["Under the lone adatom, a slab atom over 4.5 Å away moved by 0.9 Å, so its energy may include a change of the surface itself.", "The lone adatom lies 2.2 Å below the slab's highest atom but H, and so in the surface or a hollow of it.", "Under the flat cluster of 5, a slab atom over 4.5 Å away moved by 1.0 Å, so its energy may include a change of the surface itself.", "An atom of the flat cluster of 5 lies 3.8 Å below the slab's highest atom but H, and so in the surface or a hollow of it.", "An atom of the heaped cluster of 5 lies 3.9 Å below the slab's highest atom but H, and so in the surface or a hollow of it.", "Under the flat cluster, a slab atom over 4.5 Å away moved by 1.0 Å, so its energy may include a change of the surface itself.", "An atom of the flat cluster lies 3.7 Å below the slab's highest atom but H, and so in the surface or a hollow of it.", "An atom of the heaped cluster lies 1.9 Å below the slab's highest atom but H, and so in the surface or a hollow of it.", "The cluster that the energies use lies wholly beneath the slab's top layer, so they say nothing of how the metal binds to this surface or wets it.", "The flat cluster lies down in the surface or beneath it, and the heaped one higher, so heaped less flat compares two places, and isn't a preference of shape.", "With 2 Ni, a flat structure that was about 1.0 eV lower on the rough settings didn't keep that form as it was relaxed further. So the flat one that is left lies high, and the energies that would rest on it are left out.", "With 3 Ni, a flat structure that was about 1.2 eV lower on the rough settings didn't keep that form as it was relaxed further. So the flat one that is left lies high, and the energies that would rest on it are left out.", "With 5 Ni, a heaped structure that was about 1.1 eV lower on the rough settings didn't keep that form as it was relaxed further. So the heaped one that is left lies high, and the energies that would rest on it are left out.", "With 6 Ni, a flat structure that was about 1.0 eV lower on the rough settings didn't keep that form as it was relaxed further. So the flat one that is left lies high, and the energies that would rest on it are left out.", "With 6 Ni, a heaped structure that was about 2.6 eV lower on the rough settings didn't keep that form as it was relaxed further. So the heaped one that is left lies high, and the energies that would rest on it are left out.", "With 5 and 6 Ni a learned potential gave a lower structure that came too near its periodic image, such as an endless chain, so a larger cell may hold a lower and longer shape.", "With 2, 3, 4, 5 and 6 Ni a reacted structure lies lower in r²SCAN+rVV10, so the intact ones that the energies use are only metastable.", "The program questioned the state or energy of the lone adatom in HSE06+D3(BJ) (dispersion_reference_change), the heaped cluster in HSE06+D3(BJ) (dispersion_reference_change), the free atom in rev-vdW-DF2 (unconfirmed_state) and the clean slab in HSE06+D3(BJ) (dispersion_reference_change)."]}, "run_times": ["relaxations with a learned potential, and not DFT, 5 runs (78 atoms): 1 to 30 s each on one shared H100.", "search for a cluster's structures on the learned potential PET-MAD-S v1.6.0 (78 atoms): 643 s on 8 vCPUs (AMD EPYC).", "search for a cluster's structures on the learned potential PET-OMat-S v1.0.0 (78 atoms): 732 s on 8 vCPUs (AMD EPYC).", "r²SCAN+rVV10 points of a first look at a cluster, in our DFT code, 13 runs (78 atoms): 62 to 359 s each on 8 vCPUs (AMD EPYC, AMD EPYC 9755, Intel Xeon).", "r²SCAN+rVV10 points of a first look at a cluster (first steps chosen on PET-OMat-S v1.0.0, corrected to them), in our DFT code, 9 runs (78 atoms): 74 to 224 s each on 8 vCPUs (AMD EPYC, AMD EPYC 9755, Intel Xeon).", "r²SCAN+rVV10 points of a first look at a cluster (first steps chosen on PET-MAD-S v1.6.0, corrected to them), in our DFT code, 13 runs (78 atoms): 75 to 330 s each on 8 vCPUs (AMD EPYC, AMD EPYC 9755, Intel Xeon).", "r²SCAN+rVV10 points that relax a cluster, in our DFT code, 7 runs (78 atoms): 28 to 1,368 s each on 8 vCPUs (AMD EPYC, AMD EPYC 9755, Intel Xeon).", "r²SCAN+rVV10 points that relax a cluster (first steps chosen on PET-OMat-S v1.0.0, corrected to them), in our DFT code, 6 runs (78 atoms): 26 to 613 s each on 8 vCPUs (AMD EPYC, AMD EPYC 9755, Intel Xeon).", "r²SCAN+rVV10 points that relax a cluster, with the search for lower states, in our DFT code, 7 runs (78 atoms): 312 to 4,222 s each on 16 vCPUs (AMD EPYC, Intel Xeon, Intel Xeon 6975P-C).", "r²SCAN+rVV10 points that relax a cluster, with the search for lower states (first steps chosen on PET-OMat-S v1.0.0, corrected to them), in our DFT code, 5 runs (78 atoms): 173 to 1,175 s each on 16 vCPUs (AMD EPYC, Intel Xeon, Intel Xeon 6975P-C).", "search for a cluster's structures at the lone adatom's depth, on the learned potential PET-MAD-S v1.6.0, 4 runs (78 atoms): 129 to 147 s each on 16 vCPUs (Intel Xeon).", "search for a cluster's structures at the lone adatom's depth, on the learned potential PET-OMat-S v1.0.0, 4 runs (78 atoms): 98 to 164 s each on 16 vCPUs (AMD EPYC, Intel Xeon).", "r²SCAN+rVV10 points that relax a cluster (first steps chosen on PET-MAD-S v1.6.0, corrected to them), in our DFT code, 4 runs (78 atoms): 73 to 225 s each on 8 vCPUs (AMD EPYC, Intel Xeon).", "r²SCAN+rVV10 points that relax a cluster, with the search for lower states (first steps chosen on PET-MAD-S v1.6.0, corrected to them), in our DFT code, 2 runs (78 atoms): 325 to 583 s each on 16 vCPUs (AMD EPYC, Intel Xeon).", "r²SCAN+rVV10 points of a first look at a cluster (first steps chosen on PET-MAD-S v1.6.0, corrected to them), in our DFT code, 12 runs (78 atoms): 18 to 31 s each on one H100.", "r²SCAN+rVV10 points of a first look at a cluster (first steps chosen on PET-OMat-S v1.0.0, corrected to them), in our DFT code, 14 runs (78 atoms): 16 to 36 s each on one H100.", "r²SCAN+rVV10 points that relax a cluster (first steps chosen on PET-MAD-S v1.6.0, corrected to them), in our DFT code, 7 runs (78 atoms): 16 to 47 s each on one H100.", "r²SCAN+rVV10 points that relax a cluster (first steps chosen on PET-OMat-S v1.0.0, corrected to them), in our DFT code, 6 runs (78 atoms): 16 to 31 s each on one H100.", "r²SCAN+rVV10 points that relax a cluster, with the search for lower states (first steps chosen on PET-OMat-S v1.0.0, corrected to them), in our DFT code, 2 runs (78 atoms): 25 to 29 s each on one H100.", "PBEsol points that relax a cluster, with the search for lower states (first steps chosen on PET-OMat-S v1.0.0, corrected to them), in our DFT code (78 atoms): 29 s on one H100.", "rev-vdW-DF2 points that relax a cluster, with the search for lower states (first steps chosen on PET-OMat-S v1.0.0, corrected to them), in our DFT code (78 atoms): 28 s on one H100.", "HSE06+D3(BJ) single point of a cluster on its slab, with the search for lower states, in our DFT code, 2 runs (78 atoms): 52 to 127 s each on one H100.", "r²SCAN+rVV10 single points of a cluster lifted off its slab, with the search for lower states, in our DFT code (6 atoms): 107 s on one H100.", "PBEsol points that relax a cluster, with the search for lower states, in our DFT code, 2 runs (78 atoms): 122 to 695 s each on 16 vCPUs (AMD EPYC, Intel Xeon).", "rev-vdW-DF2 points that relax a cluster, with the search for lower states, in our DFT code (78 atoms): 519 s on 16 vCPUs (AMD EPYC).", "r²SCAN+rVV10 single points of a cluster lifted off its slab, with the search for lower states, in our DFT code (6 atoms): 2,087 s on 8 vCPUs (Intel Xeon).", "r²SCAN+rVV10 points that relax a cluster, with the search for lower states, in our DFT code, 2 runs (78 atoms): 21 to 34 s each on one H100."]}